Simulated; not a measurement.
{"reaction": "Sc(Me-amd)Cp2 + CH3OH → Sc(CH3O)Cp2 + HMe-amd", "what": "Protolysis in the gas: the CH3O of CH3OH takes the place of Me-amd on Sc, and that leaves with its H.", "abbreviations": {"HMe-amd": "N,N'-dimethylacetamidine, C4H10N2", "Me-amd": "N,N'-dimethylacetamidinate, C4H9N2", "Cp": "cyclopentadienyl, C5H5"}, "about": "One reaction of two uncharged molecules in the gas. The first is a precursor for atomic layer or chemical vapour deposition, a fragment of one or the product of its earlier exchanges, and the other a co-reactant, etchant, by-product or radical that it may meet. Such reactions run where doses overlap, and are only analogues of those on a surface. The reaction was listed by rule, so the same pair may react faster in another way, and its molecules may never have been made. Each is taken as a monomer, though some, such as BH3 and many of Al's, dimerise. Formulas show which atoms are joined, and no multiple bonds.", "method": {"program": "PySCF 2.15.1, in Gaussian basis sets with density fitting. Elements beyond Kr have scalar-relativistic core potentials, and lighter ones no relativity.", "search": "The learned potential OrbMol-v2 searched each molecule's shapes, conformers and spins. It sought the path from random guesses with the bonds half made, and by drawing the free molecules together, and followed each saddle down on both sides. Isomers of one complex are taken to interconvert freely.", "structures": "The lowest few forms of each molecule and the lowest path's saddles were relaxed in ωB97X-D3(BJ), in def2-TZVP with def2-SVP on C and H. So were that path's intermediates, and the reactants' complex and the deepest one where the potential binds them by over 34 kJ/mol, in one whole spin. That functional also gave the harmonic vibrations (by finite differences), the dipoles, the Mayer bond orders and the Hirshfeld charges, whose free atoms are spherical, spin-restricted Hartree–Fock ones.", "energies": "Single points on those structures in def2-TZVPD, with no counterpoise correction. ωB97M-V is the main method, and each molecule has the spin that is lowest in it. Open shells are unrestricted, and so is a singlet saddle, pair's complex or molecule with a partly filled d shell, where ωB97X-D3(BJ) finds that lower. Those states were tested for stability only in that functional, from which the others start. The d⁰ molecules of Cr, Ru and Os were tested too, unless a doubt says otherwise, but are taken as open shells only where all four functionals prefer that by 8 kJ/mol or more, since exact exchange favours it. Other singlet molecules are restricted and untested. r²SCAN has no exact exchange, and usually puts barriers too low. Spin–orbit coupling is left out, but for the levels of free O, OH and halogen atoms, which are from separate first-order PBE0 runs in our DFT code.", "thermal_terms": "Ideal gases at 1 bar, of rigid rotors with unscaled harmonic vibrations, each in one conformer. The entropy of modes under about 100 cm⁻¹ is damped by Grimme's formula. All the methods share these terms.", "rates": "Transition-state theory from the free reactants over each saddle, with Eckart's tunnelling. That is in series with their meeting, as hard spheres 5 Å across, and with the products' parting, by detailed balance with such a meeting (or for a single product, with its falling apart at kT/h). They're forward rates, in the limit of high pressure, with any complex in a steady state. An error of 10 kJ/mol changes one eightfold at 300 °C. The shared entropies' error can be tenfold too, and isn't in the spread."}, "known_errors": ["Against measurements on small molecules, ωB97M-V missed three of our five marks. Its reaction enthalpies are off by 7 kJ/mol on average (8%) in 27 cases with no transition metal, which passed, and by 20 (24%) in 14 with one, which missed. Its 16 rates of abstraction are off threefold on average, which passed. Its 12 other rates are off twentyfold, and their changes between like cases by 106%, which missed. The worst are its only two of transition metals: Ti(NMe2)4 with NH3 is ten million times too slow, for no known reason, and Fe(CO)4 with H2, which changes spin, 20,000 times too fast. Its 20 activation energies are off by 7 kJ/mol (42%), which missed. In that order CCSD(T), which lacks that Ti case, is off by 6%, 16%, elevenfold, eightfold and 21%. Four more cases have no calculated rate. Nearly all the rates are of silanes and germanes, and none is of Mo, W, Ru, Rh or Ir, nor of an exchange between centres, a silylation, an addition to an oxo or a transfer of O.", "In 47 random cases with a rate, most of them small, a separate search from other random starts gave one over ten times higher in 1 (2%), by 300,000 times, and over ten times lower in 2.", "DFT refines only the potential's lowest saddle for a stage, unless that fails. "], "molecules": {"Sc(Me-amd)Cp2": {"spin": "singlet", "reacting_bonds": ["Sc–N 2.18 Å, order 0.58; summed over that group's 2 donor atoms, 1.16"], "charges_e": ["Sc +0.42"], "dipole_D": 2.59, "symmetry_number": 1}, "CH3OH": {"spin": "singlet", "reacting_bonds": ["H–O 0.96 Å, order 0.98"], "dipole_D": 1.78, "symmetry_number": 1}, "Sc(CH3O)Cp2": {"spin": "singlet", "reacting_bonds": ["Sc–O 1.90 Å, order 0.91"], "charges_e": ["Sc +0.49"], "dipole_D": 0.74, "symmetry_number": 1}, "HMe-amd": {"spin": "singlet", "reacting_bonds": ["H–N 1.00 Å, order 0.97"], "dipole_D": 2.53, "symmetry_number": 1}}, "reaction_enthalpy_at_298_K_kJ_mol": {"ωB97M-V": 35.0, "PW6B95-D3(BJ)": 33.2, "PBE0-D3(BJ)": 35.2, "r²SCAN-D4": 29.7, "range": "5.5 kJ/mol, 17% of their mean size", "signs": "agree"}, "of_which_zero_point_kJ_mol": 2.4, "ωB97M-V_reaction_free_energy_at_1_bar_kJ_mol": {"100 °C": 26.8, "200 °C": 23.9, "300 °C": 20.9, "400 °C": 17.8}, "paths": [{"whole_spin": "singlet", "tries": 208, "path": "The lowest found. A lower one may exist.", "stages": [{"saddle_between": "the reactants' complex and the products' complex, by descents on the potential, whose saddle is like this one", "imaginary_mode_cm-1": "82i", "enthalpy_over_the_free_reactants_at_298_K_kJ_mol": {"ωB97M-V": -15.8, "PW6B95-D3(BJ)": -14.9, "PBE0-D3(BJ)": -12.0, "r²SCAN-D4": -19.3, "range": "7.3 kJ/mol, 47% of their mean size", "signs": "agree"}, "of_which_zero_point_kJ_mol": 8.6, "entropy_at_298_K_J_mol_K": -201.8, "parting": ["Sc–N 2.20 Å, order 0.56; summed over that group's 2 donor atoms, 0.87", "H–O 1.00 Å, order 0.83"], "forming": ["Sc–O 2.33 Å, order 0.34", "H–N 1.69 Å, order 0.07"], "charge_on_the_first_reactants_atoms_e": -0.08, "structure_Å": "Sc 0.00 0.00 0.00; C -1.22 0.82 -3.59; H -2.20 1.13 -4.00; H -0.81 0.04 -4.26; H -0.55 1.69 -3.67; N -1.29 0.39 -2.20; C -1.91 -0.74 -1.91; C -2.75 -1.47 -2.94; H -3.33 -0.77 -3.55; H -3.44 -2.19 -2.47; H -2.09 -2.03 -3.62; N -1.69 -1.22 -0.70; C -2.30 -2.44 -0.23; H -1.95 -2.64 0.79; H -3.41 -2.38 -0.19; H -2.04 -3.32 -0.84; C 2.18 -0.14 -1.24; H 2.50 0.73 -1.80; C 1.37 -1.19 -1.73; H 0.97 -1.27 -2.74; C 1.14 -2.11 -0.67; H 0.55 -3.02 -0.73; C 1.80 -1.62 0.48; H 1.82 -2.09 1.46; C 2.43 -0.39 0.13; H 3.02 0.24 0.80; C -0.01 1.59 1.93; H 0.61 2.49 1.86; C 0.41 0.35 2.44; H 1.40 0.12 2.84; C -0.68 -0.56 2.34; H -0.67 -1.61 2.65; C -1.78 0.14 1.79; H -2.76 -0.27 1.57; C -1.36 1.46 1.51; H -1.99 2.24 1.07; C 0.17 3.46 -0.72; H -0.71 3.68 -0.09; H 1.08 3.76 -0.17; H 0.11 4.05 -1.64; O 0.29 2.08 -1.02; H -0.49 1.72 -1.54"}], "lowest_complexes_found": [{"what": "the products' complex", "enthalpy_over_the_free_reactants_at_298_K_kJ_mol": {"ωB97M-V": -84.3, "PW6B95-D3(BJ)": -83.8, "PBE0-D3(BJ)": -82.6, "r²SCAN-D4": -89.3, "range": "6.7 kJ/mol, 8% of their mean size", "signs": "agree"}, "entropy_at_298_K_J_mol_K": -184.0, "parting": ["Sc–N 2.30 Å, order 0.42; summed over that group's 2 donor atoms, 0.45", "H–O 1.70 Å, order 0.12"], "forming": ["Sc–O 1.97 Å, order 0.68", "H–N 1.03 Å, order 0.88"], "charge_on_the_first_reactants_atoms_e": 0.16}, {"what": "the reactants' complex", "enthalpy_over_the_free_reactants_at_298_K_kJ_mol": {"ωB97M-V": -27.1, "PW6B95-D3(BJ)": -23.9, "PBE0-D3(BJ)": -25.4, "r²SCAN-D4": -26.8, "range": "3.2 kJ/mol, 12% of their mean size", "signs": "agree"}, "entropy_at_298_K_J_mol_K": -167.8, "parting": ["Sc–N 2.19 Å, order 0.58; summed over that group's 2 donor atoms, 1.08", "H–O 0.97 Å, order 0.93"], "forming": ["Sc–O 4.38 Å, order 0.00", "H–N 2.03 Å, order 0.00"], "charge_on_the_first_reactants_atoms_e": 0.04}]}], "rates": {"°C": [100, 200, 300, 400], "log10_rate_constant_cm3_per_molecule_and_s": {"ωB97M-V": [-14.7, -14.9, -15.0, -15.1], "PW6B95-D3(BJ)": [-14.8, -15.0, -15.1, -15.1], "PBE0-D3(BJ)": [-15.2, -15.3, -15.4, -15.4], "r²SCAN-D4": [-14.2, -14.5, -14.7, -14.8], "range": [1.0, 0.8, 0.7, 0.6]}, "ωB97M-V_log10_chance_per_collision": [-5.3, -5.6, -5.7, -5.8], "ωB97M-V_limited_at_300_°C_by": "a saddle", "ωB97M-V_tunnelling_factor_at_the_highest_saddle": [1.0, 1.0, 1.0, 1.0]}, "doubts": ["Some of these results are doubtful; see the notes after them."], "notes_on_the_results": {"doubts": ["Its highest saddle lies below the free reactants in electronic energy, where transition-state theory overstates the rate. No barrier was sought on the way into the complex before it."]}, "run_times": ["search over shapes, conformers and spins, with the learned potential OrbMol-v2, 2 runs (26 to 36 atoms): 305 to 373 s each on 16 vCPUs (AMD EPYC).", "ωB97X-D3(BJ) relaxations and vibrations, and single points in four functionals, in PySCF (36 atoms): 10,709 s on 16 vCPUs (AMD EPYC).", "search over shapes, conformers and spins, with the learned potential OrbMol-v2, 2 runs (6 to 16 atoms): 12 to 56 s each on 4 vCPUs (AMD EPYC).", "ωB97X-D3(BJ) relaxations and vibrations, and single points in four functionals, in PySCF (6 atoms): 31 s on 4 vCPUs (AMD EPYC).", "ωB97X-D3(BJ) relaxations and vibrations, and single points in four functionals, in PySCF, 2 runs (16 to 26 atoms): 518 to 4,480 s each on 8 vCPUs (AMD EPYC, Intel Xeon).", "search for a reaction's path, with the learned potential OrbMol-v2, 2 runs (42 atoms): 3,792 to 4,272 s each on 16 vCPUs (AMD EPYC).", "ωB97X-D3(BJ) saddle search and vibrations, and single points in four functionals, in PySCF (42 atoms): 6,282 s on 32 vCPUs (AMD EPYC).", "ωB97X-D3(BJ) relaxation of a complex, its vibrations, and single points in four functionals, in PySCF, 2 runs (42 atoms): 6,883 to 11,303 s each on 32 vCPUs (AMD EPYC)."]}